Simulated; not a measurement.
{"formula": "CuSc7Cl12", "space_group": "R-3", "property": "band gap", "method": {"name": "HSE06, without phonons or spin–orbit coupling", "program": "The DFT code, with its own PAW data", "known_error": "We have no test on such magnets, and in our tests on 44 magnetic insulators of 3d metals HSE06 missed the measured gap by 0.7 eV on average."}, "notes": ["The remaining notes are on the crystal's structure and ground state.", "Without a U, r²SCAN can turn an insulating oxide or halide with moments into a metal.", "r²SCAN can give a metal moments that are too large, or that the real one lacks, and can choose the wrong order."], "values": {"band_gap_eV": 0.14, "gap_type": null, "least_direct_gap_eV": null, "sizes_of_the_largest_moments_within_atomic_spheres_μB": {"Sc": 0.63}}, "structure": {"cell": {"a": 13.28, "c": 9.013}, "sites": [["Cu", "3a", 0, 0, 0], ["Sc", "3b", 0, 0, 0.5], ["Sc", "18f", 0.0455, 0.1699, 0.8427], ["Cl", "18f", 0.0239, 0.5851, 0.6604], ["Cl", "18f", 0.0488, 0.1773, 0.3359]], "relaxed_in": "r²SCAN", "starting_structure": "a guess, made by putting other elements into another crystal's structure, and relaxing or resizing it with learned potentials"}, "ground_state": {"method": "r²SCAN", "program": "dft", "energy_above_hull_meV_per_atom": 0, "band_gap_eV": 0.0, "magnetic_order": "antiferromagnetic"}, "notes_on_the_results": {"notes": ["The band edges were sought over the whole zone, but the least direct gap wasn't.", "HSE06's state is the lowest that the DFT code found in a search among other orbitals, spin states and valences, in the ground state's cell and magnetic order.", "It lies 1.0 meV per atom below the state that HSE06 reaches without a search, which has no gap.", "So the result hangs on a very small difference in energy.", "The DFT code warns that a still lower state of the electrons may exist.", "The search can miss a lower state, and doesn't try orders of the charges or orbitals that need a larger cell.", "The gap is from a k-mesh of 4 points, and is 9% wider on one of 18.", "The remaining notes are on the crystal's structure and ground state.", "The ground state's Fermi level lies about 0.4 eV above a gap of about 0.3 eV, with 4 electrons between them for every 40 atoms."]}, "run_times": {"this_property": ["HSE06 single point (40 atoms, 4 k-points, spin-polarised): 49 s on 16 vCPUs (Intel Xeon).", "HSE06 search for a lower state of the electrons (40 atoms, 4 k-points, spin-polarised): 21 min on 16 vCPUs (Intel Xeon).", "HSE06 single point with a search for the band edges (40 atoms, 4 k-points, spin-polarised): 30 s on 16 vCPUs (Intel Xeon).", "HSE06 single point with a search for the band edges, on a denser k-mesh (40 atoms, 18 k-points, spin-polarised): 3.8 min on 16 vCPUs (Intel Xeon).", "Together these used 7.1 vCPU-hours."]}}